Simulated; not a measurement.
{"material": "amorphous As₁₂Ge₁₀Te₇₈", "family": "chalcogenide glasses", "design": {"Ge": 10, "As": 12, "Sb": 0, "Si": 0, "Ga": 0, "chalcogens": {"Te": 100}}, "nominal_atomic_percent": {"As": 12, "Ge": 10, "Te": 78.0}, "method": "One small cell of this glass, which a learned potential quenched from the melt. r²SCAN-D3 in the DFT code relaxed the atoms without spin, in a cell whose volume the potential had set, and HSE06 was run on the result. A gap lies between a cell's highest filled and lowest empty levels at Γ. The gap without tail states leaves about four orbitals per hundred atoms out of each band. The formation energy is from the elements' crystals, with no correction. The quench is many orders of magnitude faster than any real melt's, and the glass has no hydrogen or pores, so a deposited film may be denser or lighter. This composition may crystallise or unmix when it is really melted. In tests r²SCAN-D3 lowered the potential's resting cells by 20 to 75 meV/atom, so the potential's structures are approximate.", "check_against_measurements": "None of these values has been checked against measurements.", "atoms_in_the_cell": {"As": 10, "Ge": 8, "Te": 63}, "shows_crystalline_order": false, "formation_energy_ev_per_atom": 0.106, "r2scan_gap_ev": 0.326, "r2scan_gap_without_tail_states_ev": 0.876, "hse06_gap_ev": 0.509, "hse06_gap_without_tail_states_ev": 1.19, "relaxation": {"converged": true, "steps": 23, "energy_change_ev": -3.463, "largest_force_left_ev_per_angstrom": 0.053}, "structure_from_the_learned_potential": {"cubic_cell_side_angstrom": 14.162, "positions_angstrom": {"As": [[14.062, 6.772, 4.164], [2.983, 1.395, 1.204], [12.888, 7.522, 12.572], [12.716, 6.073, 0.45], [0.506, 10.45, 5.172], [1.237, 13.875, 2.131], [4.297, 3.83, 8.012], [9.515, 3.989, 1.089], [3.395, 0.205, 13.206], [4.826, 3.823, 11.883]], "Ge": [[3.53, 12.858, 8.266], [9.677, 8.426, 13.349], [10.816, 10.666, 13.079], [0.882, 2.482, 5.721], [12.157, 4.836, 7.346], [4.171, 13.59, 4.374], [8.228, 4.635, 7.775], [10.34, 11.437, 9.384]], "Te": [[6.182, 12.354, 5.591], [7.839, 8.782, 4.64], [3.841, 10.517, 7.091], [1.284, 3.603, 3.378], [3.414, 5.081, 4.397], [0.88, 2.404, 12.616], [14.123, 0.309, 8.809], [6.448, 6.535, 5.53], [12.316, 10.733, 10.923], [2.609, 6.928, 12.778], [7.388, 4.814, 3.529], [2.96, 2.958, 10.23], [6.568, 7.009, 1.062], [11.341, 5.021, 4.834], [12.646, 8.966, 4.452], [12.973, 1.752, 10.895], [9.061, 12.613, 13.076], [10.516, 7.22, 1.413], [2.246, 7.495, 5.177], [2.908, 0.626, 6.383], [13.992, 10.54, 7.736], [11.331, 3.284, 13.355], [13.018, 1.965, 0.978], [6.166, 10.841, 10.471], [8.428, 2.566, 11.621], [4.157, 8.319, 1.628], [5.823, 1.517, 12.69], [1.782, 12.943, 10.23], [4.732, 6.321, 8.897], [13.362, 12.744, 4.433], [10.118, 8.144, 6.976], [9.16, 3.287, 5.089], [0.474, 6.2, 11.1], [10.478, 3.594, 8.906], [10.102, 10.742, 2.823], [8.286, 13.938, 4.556], [0.547, 4.212, 7.655], [7.285, 6.175, 9.873], [9.459, 13.699, 10.346], [3.577, 10.63, 12.212], [12.775, 1.218, 5.573], [2.042, 9.118, 8.71], [11.184, 12.191, 7.032], [9.299, 0.128, 7.169], [0.631, 13.116, 13.757], [0.567, 7.325, 1.663], [6.563, 2.518, 8.134], [1.112, 10.388, 13.719], [5.817, 13.405, 9.447], [7.79, 4.694, 13.393], [8.504, 9.638, 8.88], [5.45, 9.973, 3.504], [7.879, 11.601, 1.42], [12.376, 7.256, 8.353], [4.932, 12.334, 13.916], [12.292, 11.072, 1.053], [8.687, 1.479, 1.253], [2.799, 11.867, 2.942], [3.366, 4.516, 13.976], [10.581, 6.79, 11.524], [7.083, 8.612, 12.983], [5.15, 1.09, 2.635], [10.969, 0.78, 2.651]]}}, "structure_relaxed_by_dft": {"cubic_cell_side_angstrom": 14.162, "positions_angstrom": {"As": [[14.154, 6.744, 3.968], [2.763, 1.529, 1.243], [13.149, 7.665, 12.511], [12.805, 6.034, 0.27], [0.622, 10.569, 5.57], [1.153, 13.976, 2.127], [4.007, 3.885, 7.898], [9.284, 3.948, 0.596], [3.235, 0.219, 13.28], [4.703, 4.162, 12.015]], "Ge": [[3.841, 12.947, 8.605], [9.923, 8.561, 13.126], [11.056, 10.799, 13.201], [0.488, 2.01, 5.716], [12.068, 4.795, 7.226], [3.901, 13.662, 4.559], [8.077, 4.559, 7.395], [10.43, 11.554, 9.589]], "Te": [[5.992, 12.519, 5.649], [7.331, 8.779, 5.033], [4.09, 10.505, 7.644], [0.946, 3.43, 3.478], [3.31, 4.626, 4.185], [0.643, 2.456, 12.822], [0.138, 0.013, 9.027], [6.191, 6.322, 5.341], [12.535, 10.953, 11.075], [2.716, 7.107, 12.356], [7.239, 4.499, 3.41], [3.085, 3.068, 10.262], [7.075, 7.143, 0.992], [11.468, 4.778, 4.664], [13.007, 9.079, 4.415], [12.921, 1.127, 11.104], [9.545, 12.866, 13.327], [10.62, 7.244, 1.181], [2.313, 7.153, 5.053], [2.737, 0.608, 6.739], [13.947, 10.39, 8.07], [11.182, 3.229, 13.158], [12.844, 1.991, 0.861], [6.687, 11.773, 11.271], [7.689, 2.084, 11.42], [4.582, 7.891, 1.858], [5.572, 2.029, 13.266], [2.04, 12.771, 10.504], [4.734, 6.438, 8.344], [13.269, 12.57, 4.471], [10.274, 8.235, 7.465], [9.148, 3.3, 5.027], [0.54, 6.279, 10.907], [10.252, 3.774, 8.799], [10.194, 11.515, 2.984], [8.157, 13.594, 4.189], [0.288, 3.79, 7.67], [7.238, 6.213, 9.34], [10.18, 14.127, 9.702], [3.814, 10.695, 12.434], [12.356, 0.562, 5.933], [2.104, 9.071, 8.954], [10.721, 10.958, 7.01], [9.233, 14.097, 6.896], [0.731, 13.072, 13.785], [0.72, 7.183, 1.484], [6.249, 2.603, 7.482], [1.436, 10.386, 13.979], [6.177, 13.827, 9.536], [8.199, 4.602, 12.429], [8.267, 10.022, 9.781], [5.377, 10.06, 3.418], [8.268, 11.267, 1.062], [12.836, 7.205, 7.841], [4.919, 12.546, 14.151], [12.451, 10.639, 1.209], [8.176, 1.622, 1.261], [2.623, 11.955, 3.002], [3.171, 4.976, 14.014], [10.955, 7.154, 11.234], [7.345, 8.462, 12.673], [4.756, 1.352, 2.945], [10.473, 1.322, 2.769]]}}, "run_times": ["a learned potential's quench at 0.5 K/ps in LAMMPS, 4 melts to a run, 4 runs (400 atoms): 5,175 to 5,697 s each on 4 vCPUs (AMD EPYC).", "a learned potential's quench of 6 small cells in LAMMPS (81 atoms): 229 s on 4 vCPUs (AMD EPYC).", "r²SCAN-D3 relaxation, 6 runs (81 to 82 atoms): 237 to 397 s each on 16 vCPUs (AMD EPYC).", "r²SCAN-D3 single point, 6 runs (81 to 82 atoms): 14 to 18 s each on 16 vCPUs (AMD EPYC).", "HSE06 single point, 6 runs (81 to 82 atoms): 42 to 81 s each on 16 vCPUs (AMD EPYC, Intel Xeon)."]}